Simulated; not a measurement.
{"property": "nucleation of a metal on a surface: a small cluster, flat against heaped", "metal": "W", "atoms": 4, "substrate": "bare wurtzite ZnO(10-10)", "series": ["W clusters on bare wurtzite ZnO(10-10), by the number of atoms", "Clusters of 4 atoms on bare wurtzite ZnO(10-10), by the metal", "Clusters of 4 W atoms, by the substrate"], "slab": "The slab was cut from the bulk crystal, with 4 bilayers, of which the lowest 2 are held. Its back is bare and relaxed. Its cell has 128 atoms.", "method": "Plane-wave PAW DFT, with a dipole correction, a 2×2 k-mesh shifted off Γ and 0.03 eV of Gaussian smearing, from which the energies are extrapolated to none. r²SCAN+rVV10 (cutoff 570 eV) chose the structures. PBEsol (510 eV) and rev-vdW-DF2 (510 eV) relaxed those again wherever they give a value, with no wider search. All are on r²SCAN+rVV10's lattice. HSE06+D3(BJ) (510 eV) gives single points on r²SCAN+rVV10's structures. In the DFT code each final energy had a search for lower electronic states with collinear spins, which doesn't try every magnetic order. There is no spin–orbit, zero-point or thermal term, and no vibrations were calculated. The free atom is in each method's lowest state, which needn't be the real atom's.", "search": "The learned potentials PET-MAD-S v1.6.0 and PET-OMat-S v1.0.0 (with D3) and a third one relaxed 490 random, grown and altered starts, and any that split or came within 4.3 Å of its periodic image was dropped. r²SCAN+rVV10 at 450 eV on a 1×1 k-mesh shifted off Γ began to relax 24 of their low structures, and went on with 5, of which 3 had the full settings. A potential also chose some of the relaxations' steps, but every structure here ends on DFT's own forces (at most 0.06 eV/Å, or 0.08 in the other relaxed methods).", "definitions": "A cluster is heaped if an atom sits on top of others, or stands over 1.2 Å above one and clearly further from the slab, so an upright one counts. Any other is called flat, and can be tilted, puckered or even three-dimensional. Either may be a saddle. One under which a bond of the slab has parted counts apart, as reacted. Reactions, alloying and defects weren't searched for. But for their difference, the energies are of the lower of flat and heaped, and a positive binding is a gain.", "known_errors": "This method missed our own marks against measurements. In r²SCAN+rVV10, dimers' binding on metals had a median error of 47% (0.09 eV; always guessing the measured median gives 34%), too strong in 6 of 14, with the right sign in 10 of 11 changes over 0.1 eV. Lone atoms' binding, nearly all on metals, had a median error of 26% (0.53 eV; always guessing the measured median gives 15%), too strong in 21 of 26, with the right sign in 48 of 62 changes over 0.1 eV. Whether the flat cluster of six is the lower gave the observed wetting in 50 of 59 pairs, and wrongly said 'wets' in 9 and 'does not wet' in 0, while guessing that metals alone are wetted gets 50. No nitride, silica or passivated face was among these. A search of twice the effort from another seed, on 25 random pairs of this sort, ended over 0.1 eV lower for 8 of 129 structures and as much higher for 1 (by at most 1.2 eV, or 11% of that one's binding against free atoms). It found 6 forms that the first hadn't, and missed 3. With a denser mesh (and a metal one layer thicker) or a wider sheet, the binding per atom of 12 clusters of four against free atoms moved by at most 0.09 eV (2%). Heaped less flat moved by at most 0.11 eV (10% of its mean size), but for one case whose new search missed the lowest heap, by 2.0 eV.", "doubts": ["Some of these results are doubtful; see the notes after them."], "energies_eV": {"heaped less flat, for the whole cluster (positive if flat is lower)": {"r²SCAN+rVV10": 0.11, "PBEsol": -0.35, "rev-vdW-DF2": -0.26, "HSE06+D3(BJ)": 0.29}, "binding per atom, against lone adatoms": {"r²SCAN+rVV10": 2.44, "PBEsol": 3.23, "rev-vdW-DF2": 2.9, "HSE06+D3(BJ)": 2.18}, "binding of the last atom, against a lone adatom": {"r²SCAN+rVV10": 3.42, "PBEsol": 4.46, "rev-vdW-DF2": 4.01}, "energy per atom over the bulk metal": {"r²SCAN+rVV10": 3.18, "PBEsol": 3.05, "rev-vdW-DF2": 2.86}, "binding per atom, against free atoms": {"r²SCAN+rVV10": 5.17, "PBEsol": 6.1, "rev-vdW-DF2": 5.87, "HSE06+D3(BJ)": 4.92}, "binding against two clusters, of 2 and 2 atoms": {"r²SCAN+rVV10": 3.1, "PBEsol": 3.95, "rev-vdW-DF2": 3.3, "HSE06+D3(BJ)": 2.8}}, "agreement_on_the_sign": {"heaped less flat, for the whole cluster (positive if flat is lower)": "the methods disagree", "binding per atom, against lone adatoms": "all 4 methods agree"}, "reacted_over_the_lowest_intact_in_r²SCAN+rVV10_eV": -1.86, "structures_in_r²SCAN+rVV10": {"surface_cell_ang": [[12.9, 0.0], [0.0, 10.39]], "flat": {"shape": "planar", "raised_atoms": 0, "distances_between_neighbours_ang": [2.28, 2.29, 2.5, 2.52, 2.83], "each_atom's_nearest_in_the_slab_ang": ["O 2.12", "O 2.07", "O 2.07", "O 2.02"], "heights_over_the_clean_slab's_highest_atom_but_H_ang": [1.7, 1.9, 1.73, 1.9], "largest_move_of_a_slab_atom_but_H_ang": 0.39, "bader_charge_e": 1.64, "atoms'_Hirshfeld_moments_muB": [0.9, 0.7, -1.2, -0.4], "moment_of_the_cell_muB": 0.0, "highest_filled_and_lowest_empty_level_on_the_mesh_from_the_vacuum_eV": [-3.96, -3.64], "binding_within_the_cluster_lifted_off_and_frozen_eV": 12.72, "binding_of_that_frozen_cluster_to_the_slab_eV": 7.97, "distance_to_its_periodic_image_ang": 7.9, "atoms_from_its_middle_ang": ["W -0.88 -1.09 -0.11", "W 0.88 1.10 0.10", "W 1.39 -1.36 -0.07", "W -1.39 1.35 0.09"], "nearest_slab_atoms_ang": ["O -1.57 2.32 -1.67", "O 1.55 2.19 -1.53", "O 1.73 -2.68 -1.64", "O -1.53 -2.52 -1.53", "Zn 1.75 0.26 -2.18", "Zn -1.50 0.36 -2.29", "Zn 0.09 -2.12 -2.76", "O 0.12 -0.20 -3.13"]}, "heaped": {"shape": "three-dimensional", "raised_atoms": 1, "distances_between_neighbours_ang": [2.29, 2.35, 2.48, 2.48, 2.84, 2.84], "each_atom's_nearest_in_the_slab_ang": ["O 2.06", "O 2.08, O 2.08", "Zn 4.08", "O 2.06"], "heights_over_the_clean_slab's_highest_atom_but_H_ang": [1.68, 1.36, 3.39, 1.68], "largest_move_of_a_slab_atom_but_H_ang": 0.37, "bader_charge_e": 1.73, "atoms'_Hirshfeld_moments_muB": [-0.4, 0.0, 0.0, 0.4], "moment_of_the_cell_muB": 0.0, "highest_filled_and_lowest_empty_level_on_the_mesh_from_the_vacuum_eV": [-3.71, -3.42], "binding_within_the_cluster_lifted_off_and_frozen_eV": 12.45, "binding_of_that_frozen_cluster_to_the_slab_eV": 8.13, "distance_to_its_periodic_image_ang": 7.9, "atoms_from_its_middle_ang": ["W -1.14 -0.99 -0.35", "W 0.00 1.59 -0.67", "W 0.00 0.39 1.36", "W 1.14 -0.99 -0.35"], "nearest_slab_atoms_ang": ["O 1.64 -2.41 -1.77", "O -1.64 -2.41 -1.76", "O 1.43 2.59 -1.80", "O -1.43 2.59 -1.80", "Zn -1.64 0.63 -2.37", "Zn 1.64 0.63 -2.37", "Zn 0.00 3.37 -3.00", "Zn 0.00 -1.81 -2.97", "O 0.00 0.09 -3.36"]}, "reacted": {"shape": "three-dimensional", "distances_between_neighbours_ang": [2.19, 2.44, 2.6, 2.6, 2.83, 2.83], "each_atom's_nearest_in_the_slab_ang": ["O 3.90", "O 1.79", "O 1.79", "O 2.49, Zn 2.64, Zn 2.64"], "heights_over_the_clean_slab's_highest_atom_but_H_ang": [3.34, 1.42, 1.42, 1.57], "slab_bonds_parted": {"O–Zn": 6}, "largest_move_of_a_slab_atom_but_H_ang": 2.47, "bader_charge_e": 2.0, "atoms'_Hirshfeld_moments_muB": [0.0, 0.0, 0.0, 0.0], "moment_of_the_cell_muB": 0.0, "highest_filled_and_lowest_empty_level_on_the_mesh_from_the_vacuum_eV": [-4.72, -3.43], "distance_to_its_periodic_image_ang": 7.9, "atoms_from_its_middle_ang": ["W 0.00 -0.31 1.40", "W 1.22 0.95 -0.52", "W -1.22 0.95 -0.52", "W 0.00 -1.60 -0.37"], "nearest_slab_atoms_ang": ["O -1.79 2.65 -0.40", "O 1.79 2.65 -0.40", "O 0.00 -1.90 -2.85", "Zn -1.74 -0.93 -2.24", "Zn 1.74 -0.93 -2.24", "Zn 0.00 1.34 -2.89", "Zn 3.13 1.29 -2.76", "Zn -3.13 1.29 -2.76", "Zn -1.60 3.99 -1.87", "Zn 1.60 3.99 -1.87", "Zn 0.00 -3.93 -2.79"]}}, "states_in_HSE06+D3(BJ)": {"flat": {"moment_of_the_cell_muB": 0.0, "highest_filled_and_lowest_empty_level_on_the_mesh_from_the_vacuum_eV": [-3.64, -3.32]}, "heaped": {"moment_of_the_cell_muB": 0.0, "highest_filled_and_lowest_empty_level_on_the_mesh_from_the_vacuum_eV": [-3.38, -3.11]}, "clean slab": {"band_edges_from_the_vacuum_on_a_2x2_mesh_through_Gamma_eV": [-6.7, -4.17]}, "D3's_part_of_heaped_less_flat_which_can_jump_with_coordination_eV": 0.25}, "lone_adatom": {"binding_against_the_free_atom_eV": {"r²SCAN+rVV10": 2.73, "PBEsol": 2.86, "rev-vdW-DF2": 2.98, "HSE06+D3(BJ)": 2.74}, "in_r²SCAN+rVV10": {"each_atom's_nearest_in_the_slab_ang": ["O 1.96"], "heights_over_the_clean_slab's_highest_atom_but_H_ang": [1.66], "largest_move_of_a_slab_atom_but_H_ang": 0.61, "bader_charge_e": 0.5, "atoms'_Hirshfeld_moments_muB": [3.8], "moment_of_the_cell_muB": 4.0, "highest_filled_and_lowest_empty_level_on_the_mesh_from_the_vacuum_eV": [-4.69, -3.92]}}, "free_atom's_unpaired_electrons": {"r²SCAN+rVV10": 6.0, "PBEsol": 6.0, "rev-vdW-DF2": 6.0, "HSE06+D3(BJ)": 6.0}, "bulk_metal_cohesive_energy_eV": {"r²SCAN+rVV10": 8.35, "PBEsol": 9.14, "rev-vdW-DF2": 8.73}, "clean_slab_in_r²SCAN+rVV10": {"band_edges_from_the_vacuum_on_a_2x2_mesh_through_Gamma_eV": [-5.91, -4.65]}, "other_runs": "Those of the lone adatom, the clean slab and the other references are in this pair's record of two atoms, and each smaller cluster's in its own.", "notes_on_the_results": {"doubts": ["With 1, 2, 3 and 4 W a reacted structure lies lower in r²SCAN+rVV10, so the intact ones that the energies use are only metastable.", "The program questioned the state or energy of the flat cluster in HSE06+D3(BJ) (gap_may_close) and the heaped cluster in HSE06+D3(BJ) (gap_may_close)."]}, "run_times": ["relaxations with a learned potential, and not DFT, 5 runs (132 atoms): 1 to 23 s each on one shared H100.", "search for a cluster's structures on the learned potential PET-MAD-S v1.6.0 (132 atoms): 626 s on 8 vCPUs (Intel Xeon).", "search for a cluster's structures on the learned potential PET-OMat-S v1.0.0 (132 atoms): 812 s on 8 vCPUs (AMD EPYC).", "r²SCAN+rVV10 points of a first look at a cluster, in the DFT code, 11 runs (132 atoms): 276 to 1,810 s each on 8 vCPUs (AMD EPYC, AMD EPYC 9755, Intel Xeon).", "r²SCAN+rVV10 points of a first look at a cluster (first steps chosen on PET-OMat-S v1.0.0, corrected to them), in the DFT code, 8 runs (132 atoms): 532 to 3,202 s each on 8 vCPUs (AMD EPYC, AMD EPYC 9755, Intel Xeon).", "r²SCAN+rVV10 points of a first look at a cluster (first steps chosen on PET-MAD-S v1.6.0, corrected to them), in the DFT code, 5 runs (132 atoms): 628 to 1,495 s each on 8 vCPUs (AMD EPYC, AMD EPYC 9755, Intel Xeon).", "r²SCAN+rVV10 points that relax a cluster (first steps chosen on PET-MAD-S v1.6.0, corrected to them), in the DFT code, 2 runs (132 atoms): 323 to 769 s each on 8 vCPUs (AMD EPYC 9755).", "r²SCAN+rVV10 points that relax a cluster (first steps chosen on PET-OMat-S v1.0.0, corrected to them), in the DFT code (132 atoms): 1,022 s on 8 vCPUs (Intel Xeon).", "r²SCAN+rVV10 points that relax a cluster, in the DFT code, 2 runs (132 atoms): 319 to 834 s each on 8 vCPUs (AMD EPYC 9755).", "r²SCAN+rVV10 points that relax a cluster, with the search for lower states (first steps chosen on PET-MAD-S v1.6.0, corrected to them), in the DFT code, 2 runs (132 atoms): 963 to 1,918 s each on 16 vCPUs (AMD EPYC, Intel Xeon).", "r²SCAN+rVV10 points that relax a cluster, with the search for lower states, in the DFT code (132 atoms): 1,108 s on 16 vCPUs (AMD EPYC).", "PBEsol points that relax a cluster, with the search for lower states (first steps chosen on PET-MAD-S v1.6.0, corrected to them), in the DFT code, 2 runs (132 atoms): 597 to 1,223 s each on 16 vCPUs (AMD EPYC 9755, Intel Xeon).", "rev-vdW-DF2 points that relax a cluster, with the search for lower states (first steps chosen on PET-MAD-S v1.6.0, corrected to them), in the DFT code, 2 runs (132 atoms): 444 to 553 s each on 16 vCPUs (AMD EPYC).", "HSE06+D3(BJ) single point of a cluster on its slab, with the search for lower states, in the DFT code, 2 runs (132 atoms): 8,624 to 10,411 s each on 32 vCPUs (Intel Xeon).", "r²SCAN+rVV10 single points of a cluster lifted off its slab, with the search for lower states, in the DFT code, 2 runs (4 atoms): 488 to 681 s each on 8 vCPUs (AMD EPYC 9755)."]}